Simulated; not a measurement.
{"formula": "La2Si2O7", "space_group": "P1", "property": "lattice thermal conductivity", "of": {"temperature_K": 300}, "method": {"name": "the phonons' Boltzmann equation with three-phonon, four-phonon and isotope scattering, and wave-like tunnelling between branches, on forces from r²SCAN", "program": "The DFT code, phono3py 4.13 and FourPhonon 1.3, with our own scripts for the force constants", "known_error": "In our test of r²SCAN near 300 K on 44 crystals that are bonded in three dimensions, it lay typically 13% above single crystals' measured values and 50% above polycrystals', and one in ten was off by a factor of 2."}, "notes": ["The crystal is taken as perfectly ordered, and any mixing of its elements on one kind of site, as in a solid solution, would usually lower the conductivity, and greatly if their masses differ widely.", "The conductivity is a mean over directions, for the perfect lattice as it is at 0 K, whether or not that survives to this temperature.", "The force constants were fitted to the forces in 296 randomly displaced supercells, with Born charges found by perturbation theory with r²SCAN.", "The strongest bonds set the cubic forces' share, which says little of a loosely held atom.", "The carriers' medians are weighted by the heat that each mode carries, and that of the free path needn't be the product of the other two. These medians follow whichever modes still carry the heat, so more scattering can raise them.", "Branches are counted from the lowest at each wavevector.", "The phonons' mesh has 343 wavevectors, and a listed mode's share of the heat is that of all its equivalent wavevectors together. The modes nearest Γ also stand for the longer waves that the mesh misses, so their shares, and those of the lowest frequencies, depend on the mesh.", "Tunnelling between branches is in the conductivity, and is left out of the shares of the heat and of the medians.", "The grains' walls are taken to scatter every phonon. The values by axis within one grain have the bulk crystal's tunnelling.", "An element's sites are numbered in the order in which the structure lists them.", "Wavevectors q are in the reciprocal axes of the conventional cell.", "The remaining notes are on the crystal's structure and ground state.", "The gap in r²SCAN is typically 20 to 30% too narrow, by our tests."], "caution": "The crystal's structure or ground state is in some doubt; see the notes after the results.", "values": {"conductivity_W_per_m_K": 2.1, "conductivity_by_axis_W_per_m_K": {"a": 2.4, "b": 2.0, "c": 1.8}, "principal_conductivities_W_per_m_K": [1.8, 2.1, 2.4], "isotopically_pure_conductivity_W_per_m_K": 2.1, "conductivity_in_100_nm_grains_W_per_m_K": 1.6, "conductivity_by_axis_within_one_100_nm_grain_W_per_m_K": {"a": 1.9, "b": 1.6, "c": 1.4}, "frequency_below_which_heat_is_carried_in_100_nm_grains_cm-1": {"50%": 65, "90%": 249}, "percent_of_heat_by_the_lowest_three_branches_in_100_nm_grains": 56, "lattice_thermal_diffusivity_mm2_per_s": 0.96, "isochoric_heat_capacity_MJ_per_m3_K": 2.18, "heat_carriers": {"median_free_path_nm": 19, "median_speed_km_per_s": 2.8, "median_lifetime_ps": 5.4, "percent_of_heat_capacity_that_carries_half_the_heat": 0.64}, "frequency_below_which_heat_is_carried_cm-1": {"50%": 54, "90%": 182}, "percent_of_heat_by_frequency_cm-1": {"0 to 50": 46, "50 to 100": 32, "100 to 150": 10, "150 to 200": 3, "200 to 250": 2, "250 to 300": 2, "300 to 350": 1, "350 to 400": 1, "over 400": 4}, "percent_of_heat_by_branch": {"1": 27, "2": 29, "3": 9, "4": 7, "5": 4, "6": 4, "7 to 66": 20}, "modes_that_carry_the_most_heat": [{"branch": 1, "at": "q = (1/7, 0, 0)", "equivalent_wavevectors": 2, "frequency_cm-1": 20, "speed_km_per_s": 2.8, "lifetime_ps": 64, "percent_of_heat": 4.2}, {"branch": 1, "at": "q = (0, 0, 1/7)", "equivalent_wavevectors": 2, "frequency_cm-1": 22, "speed_km_per_s": 2.8, "lifetime_ps": 58, "percent_of_heat": 3.8}, {"branch": 2, "at": "q = (1/7, 0, 0)", "equivalent_wavevectors": 2, "frequency_cm-1": 22, "speed_km_per_s": 3.0, "lifetime_ps": 47, "percent_of_heat": 3.6}, {"branch": 1, "at": "q = (0, 1/7, 1/7)", "equivalent_wavevectors": 2, "frequency_cm-1": 24, "speed_km_per_s": 2.9, "lifetime_ps": 45, "percent_of_heat": 3.1}, {"branch": 2, "at": "q = (0, 1/7, 0)", "equivalent_wavevectors": 2, "frequency_cm-1": 24, "speed_km_per_s": 3.0, "lifetime_ps": 35, "percent_of_heat": 2.6}, {"branch": 3, "at": "q = (0, 1/7, 0)", "equivalent_wavevectors": 2, "frequency_cm-1": 49, "speed_km_per_s": 6.0, "lifetime_ps": 8.6, "percent_of_heat": 2.6}, {"branch": 2, "at": "q = (0, 1/7, 1/7)", "equivalent_wavevectors": 2, "frequency_cm-1": 28, "speed_km_per_s": 3.5, "lifetime_ps": 19, "percent_of_heat": 2.0}, {"branch": 2, "at": "q = (0, 0, 1/7)", "equivalent_wavevectors": 2, "frequency_cm-1": 25, "speed_km_per_s": 3.5, "lifetime_ps": 15, "percent_of_heat": 1.6}], "heat_capacity_weighted_anharmonic_linewidth_percent_of_frequency": 2.0, "cubic_forces_at_classical_thermal_displacements_percent_of_harmonic": 14, "four_phonon_percent_of_heat_carrying_phonons_scattering": 11, "tunnelling_percent_of_conductivity": 15}, "structure": {"cell": {"a": 6.768, "b": 6.952, "c": 6.988, "alpha": 63.68, "beta": 88.03, "gamma": 88.82}, "sites": [["La", "1a", 0, 0, 0], ["La", "1a", 0.0624, 0.5271, 0.481], ["La", "1a", 0.3081, 0.003, 0.4921], ["La", "1a", 0.5745, 0.4412, 0.8538], ["Si", "1a", 0.1111, 0.4818, 0.9661], ["Si", "1a", 0.4614, 0.8725, 0.0539], ["Si", "1a", 0.5766, 0.4371, 0.3561], ["Si", "1a", 0.8082, 0.0183, 0.497], ["O", "1a", 0.0267, 0.6077, 0.0987], ["O", "1a", 0.2397, 0.6227, 0.7421], ["O", "1a", 0.2565, 0.2794, 0.0967], ["O", "1a", 0.3138, 0.9631, 0.857], ["O", "1a", 0.3205, 0.8202, 0.2652], ["O", "1a", 0.3667, 0.3552, 0.4779], ["O", "1a", 0.5556, 0.6257, 0.107], ["O", "1a", 0.6385, 0.0407, 0.01], ["O", "1a", 0.6437, 0.8488, 0.6441], ["O", "1a", 0.6755, 0.2317, 0.3233], ["O", "1a", 0.7085, 0.5079, 0.4982], ["O", "1a", 0.9316, 0.3906, 0.874], ["O", "1a", 0.9541, 0.9165, 0.3747], ["O", "1a", 0.9636, 0.1155, 0.6073]], "relaxed_in": "r²SCAN", "starting_structure": "a guess, made by putting other elements into another crystal's structure, and relaxing or resizing it with learned potentials"}, "ground_state": {"method": "r²SCAN", "program": "dft", "energy_above_hull_meV_per_atom": 18, "magnetic_order": "none"}, "notes_on_the_results": {"notes": ["The direction of the lowest principal value lies 9° from c.", "The conductivity would be 13% higher without four-phonon scattering, and unchanged in the relaxation-time approximation.", "Our own correction for the longest sound waves, which phono3py's mesh samples poorly, gives 15% of the conductivity.", "Tunnelling isn't calculated again for the mean values without four-phonon scattering, with one isotope of each element and in grains, but is held at 0.32 W/(m K).", "By the fitted force constants, the lowest optical mode at Γ is 51 cm⁻¹, with 82% of its kinetic energy on La (58% on La1 and 18% on La4) and 14% on O; and the lowest mode of the waves that double the cell, at q = (1/2, 0, 0), is 52 cm⁻¹, moving the atoms mostly along c, with 76% of its kinetic energy on La (39% on La1 and 19% on La3) and 17% on O.", "A separate calculation of its harmonic spectrum, by frozen waves, found no imaginary mode at its own wavevectors.", "The remaining notes are on the crystal's structure and ground state.", "The crystal lies 18 meV per atom above another structure of this formula, in space group P4_1."]}, "run_times": {"this_property": ["Drawing of randomly displaced supercells: 7 s on 4 vCPUs (Intel Xeon).", "r²SCAN single point, 210 runs: from 8 s (110 atoms, 2 k-points) to 38 s (110 atoms, 2×2×2 k-mesh) on 16 vCPUs (AMD EPYC), summing to 56 min.", "r²SCAN single point, 90 runs: from 15 s (66 atoms, 2 k-points) to 39 s (66 atoms, 4 k-points) on 4 vCPUs (AMD EPYC), summing to 39 min.", "r²SCAN DFPT permittivity and Born charges with their ground state (22 atoms, 36 k-points, further k-points of its own for the field's response): 20 s on 16 vCPUs (AMD EPYC).", "phono3py and FourPhonon, phonon Boltzmann transport with three-phonon scattering and randomly sampled four-phonon processes, after a fit of force constants to given forces (22 atoms, 343 three-phonon q-points): 69 min on 16 vCPUs (AMD EPYC).", "Together these used 36 vCPU-hours."]}}